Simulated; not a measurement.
{"property": "segregation of a dopant, solute or vacancy to a planar fault", "host": "ZnO", "host_structure": "wurtzite", "fault": "inversion domain boundary of the type IDB* on (1 0 -1 0)", "guest": "I on a site of O, at a charge of +1", "series": ["Guests on sites of O at the inversion domain boundary of the type IDB* on (1 0 -1 0) in wurtzite ZnO"], "definition": "A segregation energy is that of the cell with the guest at a site, less that with it at the reference, 7.5 Å from the fault's middle. A negative one means that the fault binds the guest. The two elements change places across the boundary, and one side is shifted by c/2, so that as built no like atoms bond. The cell has a uniform background of opposite charge, and no free carriers. The record is for this charge alone, which needn't be the stable one.", "method": "r²SCAN, with plane waves and PAW, in a fixed periodic cell of 288 sites, in which the faults lie 17 Å apart and the guest 9.7 Å from its images. The learned potential PET-MAD, which knows no charge, relaxed 24 starts, with the guest or its neighbours pushed off each site. r²SCAN relaxed every atom, from each ideal site and from a form off it, shaken and without symmetry. The plane waves faded out smoothly about a cutoff of 540 eV, with Gaussian smearing of 0.01 eV, and energies are taken to zero width. The k-mesh was 2×2×1, shifted off Γ. The DFT code's search for lower electronic states ran on each final structure, and included magnetic ones. HSE06 and PBEsol repeated the main sites as single points on r²SCAN's structures, at 510 and 510 eV. The structures were scaled by 0.999 for PBEsol, which brings the pure host to that functional's own volume. There is no spin–orbit coupling, and no vibration or temperature. Neighbours are listed out to 2.40 Å, or to 1.22 times the nearest one's distance if that is more.", "known_errors": "No segregation energy has been checked against a measurement. Wider or longer cells moved ten guests' energies by 0.003 eV (3%) on average, and at most by 0.019. A search with about three times the starts, and harder shakes, changed one of 32 cases drawn at random by over 0.01 eV: an interstitial H, by 0.08. None of those guests had a lone pair.", "segregation_energy_on_the_site_nearest_the_fault's_middle_eV": {"r2SCAN": -0.052, "HSE06": -0.013, "PBEsol": -0.036}, "agreement": "The methods agree on the sign. They span 0.039, or 116% of their mean size.", "lowest_site_near_the_fault": {"height_ang": -3.77, "segregation_energy_eV": {"r2SCAN": -0.068, "HSE06": -0.068, "PBEsol": -0.061}}, "sites": [{"height_ang": -0.98, "segregation_energy_eV": {"r2SCAN": -0.052, "HSE06": -0.013, "PBEsol": -0.036}, "r2SCAN": {"without_the_guest": {"neighbours_ang": "2 Zn at 1.952, 1 Zn at 1.969, 1 Zn at 2.029", "bader_charge_e": -1.3}, "neighbours_ang": "2 Zn at 2.544, 1 Zn at 2.576, 1 Zn at 2.783", "move_off_the_site_ang": 0.15, "bader_charge_e": -0.42, "gap_on_a_mesh_that_misses_the_band_edges_eV": 1.77}}, {"height_ang": -1.9, "segregation_energy_eV": {"r2SCAN": 0.094, "HSE06": 0.12, "PBEsol": 0.098}, "r2SCAN": {"without_the_guest": {"neighbours_ang": "2 Zn at 1.951, 1 Zn at 1.976, 1 Zn at 1.981", "bader_charge_e": -1.29}, "neighbours_ang": "2 Zn at 2.539, 1 Zn at 2.610, 1 Zn at 2.649", "move_off_the_site_ang": 0.15, "bader_charge_e": -0.39, "gap_on_a_mesh_that_misses_the_band_edges_eV": 1.74}}, {"height_ang": -3.77, "segregation_energy_eV": {"r2SCAN": -0.068, "HSE06": -0.068, "PBEsol": -0.061}, "r2SCAN": {"without_the_guest": {"neighbours_ang": "2 Zn at 1.969, 2 Zn at 1.977", "bader_charge_e": -1.29}, "neighbours_ang": "2 Zn at 2.563, 1 Zn at 2.622, 1 Zn at 2.632", "move_off_the_site_ang": 0.1, "bader_charge_e": -0.4, "gap_on_a_mesh_that_misses_the_band_edges_eV": 1.77}}, {"height_ang": -4.7, "segregation_energy_eV": {"r2SCAN": 0.019}, "r2SCAN": {"without_the_guest": {"neighbours_ang": "3 Zn at 1.970, 1 Zn at 1.979", "bader_charge_e": -1.29}, "neighbours_ang": "2 Zn at 2.564, 1 Zn at 2.591, 1 Zn at 2.631", "move_off_the_site_ang": 0.1, "bader_charge_e": -0.4, "gap_on_a_mesh_that_misses_the_band_edges_eV": 1.76}}, {"height_ang": -6.57, "segregation_energy_eV": {"r2SCAN": -0.01}, "r2SCAN": {"without_the_guest": {"neighbours_ang": "3 Zn at 1.971, 1 Zn at 1.978", "bader_charge_e": -1.29}, "neighbours_ang": "2 Zn at 2.564, 1 Zn at 2.591, 1 Zn at 2.633", "move_off_the_site_ang": 0.08, "bader_charge_e": -0.4, "gap_on_a_mesh_that_misses_the_band_edges_eV": 1.79}}, {"height_ang": -7.5, "role": "the reference", "stands_at_eV": 0.0, "r2SCAN": {"without_the_guest": {"neighbours_ang": "3 Zn at 1.970, 1 Zn at 1.979", "bader_charge_e": -1.29}, "neighbours_ang": "2 Zn at 2.564, 1 Zn at 2.589, 1 Zn at 2.632", "move_off_the_site_ang": 0.09, "bader_charge_e": -0.4, "gap_on_a_mesh_that_misses_the_band_edges_eV": 1.79}}], "clean_fault_r2SCAN": {"energy_mJ_per_m2": 167, "expansion_along_the_normal_ang": 0.059, "volume_for_each_site_ang3": 11.85}, "perfect_crystal_r2SCAN": {"space_group": "P6_3mc (186)", "unstrained_cell_to_which_the_indices_refer": {"a_ang": 3.236, "b_ang": 3.236, "c_ang": 5.212, "alpha": 90.0, "beta": 90.0, "gamma": 120.0}, "bulk_modulus_at_fixed_shape_and_sites_GPa": 150, "unstrained_gap_eV": 1.26}, "structures_r2SCAN": {"about": "The atoms are those nearest the guest, in Å from it, with z along the fault's normal.", "cell_ang": [[9.707, 0.0, 0.0], [0.0, 10.423, 0.0], [0.0, 0.0, 33.743]], "at_a_height_of_-0.98_ang": ["I 0.000 0.000 0.000", "Zn -2.058 -0.739 -1.299", "Zn 2.058 -0.739 -1.299", "Zn 0.000 0.515 2.524", "Zn 0.000 2.782 0.077", "Zn 0.000 -3.118 -0.134", "O 0.000 2.426 2.009", "O 3.281 0.113 -0.075", "O -3.281 0.113 -0.075", "O -1.668 -2.644 -1.092", "O 1.668 -2.644 -1.092", "O -1.655 -0.367 2.950", "O 1.654 -0.367 2.950", "O -1.632 2.814 -1.001", "O 1.632 2.814 -1.001", "O -1.678 0.101 -2.983", "O 1.678 0.101 -2.983", "O 0.000 -3.008 1.836"], "at_the_reference": ["I 0.000 0.000 0.000", "Zn 2.023 -0.944 1.261", "Zn -2.023 -0.944 1.261", "Zn 0.000 -0.951 -2.409", "Zn 0.000 2.632 0.038", "O 0.000 2.649 -1.910", "O 3.281 -0.096 0.046", "O -3.281 -0.096 0.046", "O 1.678 2.653 1.026", "O -1.678 2.653 1.026", "Zn 0.000 -3.325 0.032", "O 1.662 -0.096 -2.895", "O -1.662 -0.096 -2.895", "O 1.680 -0.086 2.951", "O -1.680 -0.086 2.951", "O 0.000 -2.831 -1.896", "O 1.658 -2.836 1.021", "O -1.658 -2.836 1.021"]}, "run_times": ["r²SCAN relaxation of the perfect crystal, in the DFT code (4 atoms): 13 s on 8 vCPUs (AMD EPYC).", "a search of a boundary's structures on the learned potential PET-MAD (48 atoms): 48 s on 16 vCPUs (Intel Xeon).", "r²SCAN relaxation of a fault, with single points of it and of the perfect crystal, in the DFT code (48 atoms): 242 s on 16 vCPUs (AMD EPYC).", "a search of a guest's sites and forms on the learned potential PET-MAD (288 atoms): 287 s on 16 vCPUs (Intel Xeon).", "r²SCAN runs of the wide cell without a guest, in the DFT code, 2 runs (288 atoms): 29 to 182 s each on 16 vCPUs (AMD EPYC, Intel Xeon).", "r²SCAN relaxation and single point of a guest at one site, in the DFT code, 12 runs (288 atoms): 503 to 1,247 s each on 16 vCPUs (AMD EPYC, Intel Xeon).", "HSE06 single points on r²SCAN's structures, in the DFT code (288 atoms): 150 s on one H100.", "PBEsol search for the perfect crystal's volume, in the DFT code (4 atoms): 4 s on 8 vCPUs (AMD EPYC).", "PBEsol single points on r²SCAN's structures, in the DFT code, 4 runs (288 atoms): 331 to 640 s each on 16 vCPUs (AMD EPYC 9755, Intel Xeon 6975P-C)."]}